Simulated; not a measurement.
{"material": "P2₁2₁2₁ BeO₂H₂(101) on R-3c FeBO₃(0001)", "family": "junctions of semiconductors and insulators", "design": {"substrate": "FeBO3", "film": "BeO2H2", "fit": 1}, "method": "One abrupt interface between two stoichiometric slabs in vacuum, at 0 K, with the film strained to the substrate. Indices are on the axes of each space group's standard setting. Each crystal was relaxed beforehand in r²SCAN+rVV10 in VASP. The learned potential PET-MAD ranked its faces and endings, and with D3 chose the arrangement, and but for magnetic metals and some other magnets set the film's thinning and inner displacements and each slab's far face, which DFT holds as they are. r²SCAN+rVV10 in our DFT code (PAW, 480 eV, dipole correction) relaxed up to 6 Å on each side of the interface, and the same atoms of each slab alone, for up to three pairs of endings. The values are those of the pair with the highest work of separation less the cost of its two cuts, which is the potential's less what the bare slabs gain in DFT. Band edges are those of the unstrained bulk crystals in HSE06, plus any spin–orbit shift from r²SCAN in VASP, lined up by the atoms' potentials in each slab's middle, and followed to the interface along any field there.", "check_against_measurements": {"summary": "The valence offsets were compared with published measurements on 103 pairs, whatever face was measured, and the conduction offsets on 40, many of them derived from measured gaps. They were 0.91 and 0.93 eV off (root mean square). Half of the valence offsets were within 0.38 eV, but 19 missed by over 1 eV, and the worst by 3.9 eV. Sorted afterwards, those with a face that is said to be made neutral by a partly filled plane, or with a warning of a field, did no better than predicting no change, and those with a gap of over 6 eV were about 1.2 eV off. The work and the dipole are unchecked. About a fifth of the library was added after this comparison: most of its magnets, ordered alloys and semimetals, every crystal of over 24 atoms, and those with Pr, Nd or a noble gas.", "properties": {"valence offset": {"bar": "missed, with a mean error in a change of 0.92 eV, against a bar of 0.35 and 1.76 for predicting no change", "least_change_taken_as_resolved": "0.95 eV"}, "conduction offset": {"bar": "missed, with a mean error in a change of 0.70 eV, against a bar of 0.35 and 1.42 for predicting no change", "least_change_taken_as_resolved": "0.95 eV"}}}, "known_limit": "Our DFT code often warns that a k-mesh, which is shifted off Γ, lacks the crystal's symmetry. For 107 bulk crystals with that warning, the HSE06 gaps were within 0.1 eV of VASP's. Its effect on the slabs is untested.", "warnings": ["HSE06 can miss a magnet's gap by over 1 eV. It makes those of iron(III)'s and chromium(III)'s oxides too wide, and those of manganese(II)'s compounds too narrow.", "Nothing tests how far the two crystals would react in time, or whether this interface could be grown. Other faces, endings or oxygen contents can give very different values."], "caution": "Some of these results are doubtful; see the notes after them.", "substrate": {"formula": "FeBO3", "space_group": "R-3c", "lattice_lengths_A": [4.614, 4.614, 14.378], "face": "(0001)", "cells_in_the_ending": 2, "outer_planes_before_relaxing": "BO₃, Fe₂ at 1.2 Å, B₂O₆ at 2.4 Å", "on_the_relaxed_bare_face": "each element's outermost atom lies at a depth of 0.0 Å for B, 0.0 Å for O and 1.1 Å for Fe", "space_group_note": "The group is that without the spins. The cell was relaxed in a magnetic order of lower symmetry.", "hse06_gap_eV": 3.73, "r2scan_rvv10_gap_without_spin_orbit_coupling_eV": 1.78, "spin_orbit_coupling_included": false, "bare_ionisation_energy_eV": 9.03, "bare_electron_affinity_eV": 5.3}, "film": {"formula": "BeO2H2", "space_group": "P2_12_12_1", "lattice_lengths_A": [4.432, 4.564, 6.957], "face": "(101)", "cells_in_the_ending": 1, "outer_planes_before_relaxing": "OH, H₂ at 0.7 Å, BeO₃ at 1.5 Å, BeH at 1.7 Å (the cut goes through a plane of O₂H₃, and leaves it partly filled, with OH₂)", "on_the_relaxed_bare_face": "each element's outermost atom lies at a depth of 0.0 Å for H, 0.5 Å for O and 1.9 Å for Be", "note": "The lattice lengths are the unstrained crystal's, and the bare levels the strained film's.", "hse06_gap_eV": 7.6, "r2scan_rvv10_gap_without_spin_orbit_coupling_eV": 6.24, "spin_orbit_coupling_included": false, "bare_ionisation_energy_eV": 8.36, "bare_electron_affinity_eV": 0.76}, "fit": "1 cell of BeO₂H₂(101) on 2 of FeBO₃(0001), with [010] along [11-20], in 36.9 Å² and 180 atoms; the film is strained by +1.1% and −3.1% in the plane and +0.6% along its normal", "values": {"valence_offset_eV": 0.47, "conduction_offset_eV": 4.34, "work_of_separation_J_per_m2": 1.1, "shortest_distance_across_A": 1.75, "interface_dipole_eV": -0.2, "alignment": "staggered (type II), with the lower conduction edge in FeBO₃ and the higher valence edge in BeO₂H₂"}, "standard_errors": {}, "definitions": {"valence_offset_eV": "The film's valence edge less the substrate's.", "conduction_offset_eV": "The film's conduction edge less the substrate's.", "work_of_separation_J_per_m2": "The energy to part the interface into two relaxed slabs, with the film still strained.", "shortest_distance_across_A": "The shortest distance between an atom of the substrate and one of the film.", "interface_dipole_eV": "How far joining raises the film's levels against the substrate's, from where a common vacuum level puts them."}, "search": ["the learned potential PET-MAD, with D3's dispersion, relaxed 32 placings, and has a work of separation of 1.30 J/m² for this one", "FeBO₃(0001) is made neutral by a partly filled outer plane, and ends, before relaxing and in 2 cells of its face, in BO₃, Fe₂ at 1.2 Å, B₂O₆ at 2.4 Å", "BeO₂H₂ ends, before relaxing and in one cell of its face, in OH, H₂ at 0.7 Å, BeO₃ at 1.5 Å, BeH at 1.7 Å (the cut goes through a plane of O₂H₃, and leaves it partly filled, with OH₂)", "BeO₂H₂ is chiral, and the search may have laid it in either hand", "the potential has no spin, and was given Ga in place of Fe"], "other_endings": [], "bonding": "shortest distance across 1.75 Å (Be–O, the film's atom first); contacts within 1.17 times their covalent radii and 0.7 Å of both atoms' shortest: Be–O 2.7 per nm² at 1.75 Å, O–Fe 2.7 per nm² at 1.94 Å", "magnetism": ["bulk FeBO₃ is antiferromagnetic, with 4.1 µB on Fe, which came lowest from 6 collinear starts in VASP's r²SCAN before it was relaxed, by 56 meV for each magnetic atom; longer and non-collinear orders weren't tried, and the real crystal's may differ", "in our DFT code's spheres, which differ from VASP's, its magnetic atoms nearest the interface have 3.7 µB on Fe, against 3.6 µB on Fe at the bare face; inside the slab they have 3.9 µB on Fe", "FeBO₃'s cells are counted as magnetic ones, and its slab's moments needn't cancel", "with spins started as in the bulk, the joined cell has 0.0 µB, and its parts 0.0"], "moments_of_the_structures_atoms_bohr_magnetons": [0.01, 0.23, 0.17, 0.19, 3.54, 3.61, 0.0, 0.04, 0.03, 0.03, 0.0, -0.06, 0.01, -0.04, -3.85, -3.84, -0.0, 0.02, 0.0, 0.01, 0.0, -0.01, -0.01, 0.0, 3.9, 3.89, 0.0, -0.0, -0.0, -0.0, -0.0, 0.0, 0.0, -0.0, -3.93, -3.93, -0.0, -0.0, -0.0, 0.0, -0.0, 0.0, -0.0, -0.0, 3.93, 3.93, -0.0, -0.0, -0.0, -0.0, 0.0, 0.0, 0.0, 0.0, -3.92, -3.92, -0.0, 0.0, -0.0, -0.0, 0.0, 0.0, 0.0, -0.0, 3.9, 3.92, 0.0, -0.03, 0.02, 0.03, -0.0, 0.01, -0.03, 0.01, -3.74, -3.73, -0.16, -0.13, -0.01, -0.14, -0.0, -0.0, -0.0, 0.0, -0.0, 0.0, 0.0, -0.0, 0.0, 0.0, -0.0, -0.0, 0.0, -0.0, -0.0, -0.0, 0.0, 0.0, -0.0, 0.0, -0.0, -0.0, 0.0, -0.0, -0.0, -0.0, 0.0, 0.0, -0.0, -0.0, -0.0, -0.0, 0.0, 0.0, -0.0, 0.0, -0.0, 0.0, 0.0, 0.0, 0.0, 0.0, 0.0, 0.0, 0.0, -0.0, 0.0, 0.0, 0.0, 0.0, 0.0, 0.0, -0.0, -0.0, -0.0, -0.0, -0.0, 0.0, -0.0, -0.0, -0.0, 0.0, -0.0, -0.0, -0.0, -0.0, -0.0, -0.0, -0.0, -0.0, -0.0, 0.0, -0.0, -0.0, -0.0, -0.0, 0.0, 0.0, -0.0, -0.0, -0.0, -0.0, -0.0, -0.0, -0.0, -0.0, -0.0, -0.0, 0.0, -0.0, -0.0, 0.0, -0.0, -0.0, -0.0, -0.0, 0.0, -0.0, -0.06, -0.0], "structure": {"cell_A": [[-2.307, 3.996, 0.0], [-6.921, -3.996, 0.0], [0.0, 0.0, 51.84]], "symbols": "B O O O Fe Fe B O O O B O O O Fe Fe B O O O B O O O Fe Fe B O O O B O O O Fe Fe B O O O B O O O Fe Fe B O O O B O O O Fe Fe B O O O B O O O Fe Fe B O O O B O O O Fe Fe O O B O H O H H O Be O O H Be Be H O O Be O H H H O O H H H O Be O O H Be Be H O O Be O H H H O O H H H O Be O O H Be Be H O O Be O H H H O O H H H O Be O O H Be Be H O O Be O H H H O O H H H O Be O O H Be Be H O O Be O H H O H", "substrate_atoms": 80, "positions_from_the_learned_potential_A": [[-2.38, 3.88, 6.62], [-1.47, -0.33, 6.61], [-6.41, -2.88, 6.63], [-8.52, -1.22, 6.68], [-2.19, -1.2, 7.99], [-7.07, -1.56, 7.71], [-4.64, -2.64, 8.73], [-3.1, 0.2, 8.89], [-5.55, 1.36, 8.61], [-2.97, 2.54, 9.09], [-2.32, 1.34, 9.01], [-7.57, 0.16, 8.95], [-0.96, 1.27, 9.04], [-5.32, -1.42, 8.74], [-4.68, -0.03, 10.04], [-9.15, 0.02, 10.14], [-6.91, -1.32, 11.28], [-1.63, -0.14, 11.28], [-8.28, -1.32, 11.3], [-3.96, 1.45, 11.25], [-2.32, -1.34, 11.26], [-6.22, -0.13, 11.24], [-3.71, -1.36, 11.18], [-6.21, -2.51, 11.27], [-2.31, 1.33, 12.42], [-4.61, -2.66, 12.42], [-4.61, 0.0, 13.62], [-3.0, 2.8, 13.62], [-3.24, 0.0, 13.62], [-7.61, -2.8, 13.62], [-6.92, -4.0, 13.62], [-5.3, -1.19, 13.62], [-7.85, 0.0, 13.62], [-5.3, 1.19, 13.62], [-2.31, -1.33, 14.82], [-6.92, -1.33, 14.82], [-4.61, -2.66, 16.02], [-1.62, 2.53, 16.02], [-5.99, -2.66, 16.02], [-1.62, 0.14, 16.02], [-2.31, 1.33, 16.02], [-3.92, -1.47, 16.02], [-3.69, 1.33, 16.02], [-6.23, 0.14, 16.02], [-6.92, -4.0, 17.22], [-4.61, 0.0, 17.22], [-2.31, -1.33, 18.42], [-7.61, -2.53, 18.42], [-3.24, 2.66, 18.42], [-7.61, -0.14, 18.42], [-6.92, -1.33, 18.42], [-5.3, 1.47, 18.42], [-5.54, -1.33, 18.42], [-3.0, -0.14, 18.42], [-2.31, 1.33, 19.61], [-4.61, -2.66, 19.61], [-4.6, 0.01, 20.79], [-6.24, -2.8, 20.76], [-5.98, 0.01, 20.78], [-1.63, 2.8, 20.79], [-0.01, -0.0, 20.76], [-3.9, 1.19, 20.83], [-1.39, -0.0, 20.8], [-3.91, -1.19, 20.8], [-6.93, -1.35, 21.89], [-2.3, -1.31, 21.96], [-2.32, 1.31, 23.22], [-7.58, 0.16, 23.03], [-0.94, 1.3, 23.1], [-5.33, -1.46, 23.08], [-4.62, -2.62, 23.06], [-2.99, 0.11, 23.33], [-5.56, 1.41, 23.14], [-3.03, 2.51, 23.2], [-9.08, -0.01, 24.18], [-4.77, 0.08, 24.26], [-6.19, -0.45, 25.32], [-6.62, -2.77, 25.6], [-7.08, -1.47, 25.4], [-8.43, -1.33, 25.33], [-3.18, 0.32, 45.23], [-2.51, -0.18, 44.75], [-5.79, 1.47, 44.45], [-1.43, 0.73, 44.23], [-0.72, 1.15, 43.63], [-7.32, -1.43, 43.26], [-5.85, 1.7, 43.52], [-5.89, -0.91, 43.37], [-5.19, -1.57, 43.51], [-2.85, -0.8, 43.34], [-5.36, 0.42, 42.62], [-3.48, 2.03, 42.63], [-3.81, 2.93, 42.47], [-3.76, 0.22, 42.44], [-0.45, 0.14, 42.4], [-8.2, -0.53, 42.33], [-7.56, -0.01, 41.79], [-3.57, 0.21, 41.49], [-1.2, 1.8, 41.2], [-6.01, 0.58, 41.13], [-0.63, 1.03, 41.01], [-6.44, 1.42, 40.88], [-3.89, 2.75, 40.68], [-6.15, -2.02, 40.42], [-5.42, -1.68, 39.87], [-5.36, -0.08, 39.78], [-3.78, 2.9, 39.72], [-3.8, 0.29, 39.63], [-3.18, -0.44, 39.5], [-0.81, 0.4, 39.52], [-3.31, 1.62, 38.86], [-8.42, -0.79, 38.85], [-8.66, 0.15, 38.74], [-1.7, 1.44, 38.65], [-5.25, -2.69, 38.58], [-6.13, 0.57, 38.48], [-5.47, 1.07, 37.95], [-1.53, 1.44, 37.68], [-5.94, -0.96, 37.51], [-3.98, 1.76, 37.36], [-5.53, -1.8, 37.25], [-4.36, 2.61, 37.1], [-8.78, -0.08, 36.92], [-4.11, -0.92, 36.69], [-3.42, -0.53, 36.11], [-3.36, 1.07, 36.02], [-8.7, 0.06, 35.96], [-1.8, 1.45, 35.87], [-1.18, 0.71, 35.74], [-5.74, -2.44, 35.76], [-8.23, -1.22, 35.1], [-6.42, 0.36, 35.09], [-6.66, 1.3, 34.98], [-6.62, -1.4, 34.89], [-3.26, -1.54, 34.82], [-4.13, 1.72, 34.72], [-3.47, 2.23, 34.19], [-6.46, -1.4, 33.92], [-3.94, 0.19, 33.75], [-1.98, 2.91, 33.6], [-3.53, -0.65, 33.49], [-2.36, 3.77, 33.34], [-6.78, 1.07, 33.16], [-2.12, 0.23, 32.93], [-1.43, 0.63, 32.35], [-1.37, 2.23, 32.26], [-6.71, 1.22, 32.2], [-6.73, -1.4, 32.11], [-6.1, -2.13, 31.98], [-3.74, -1.29, 32.0], [-6.23, -0.07, 31.34], [-4.42, 1.51, 31.33], [-4.66, 2.45, 31.22], [-4.62, -0.25, 31.13], [-1.26, -0.38, 31.06], [-2.13, 2.87, 30.96], [-8.45, -0.7, 30.33], [-4.4, -0.27, 30.18], [-2.12, 1.21, 29.88], [-6.8, 0.2, 29.84], [-1.53, 0.46, 29.74], [-7.32, 1.0, 29.73], [-4.77, 2.01, 29.11], [-7.39, -2.1, 28.72], [-6.69, -1.79, 28.12], [-6.26, -0.25, 28.34], [-4.29, 2.21, 28.3], [-4.64, -0.29, 28.13], [-4.35, -1.17, 27.84], [-1.46, -0.26, 28.29], [-3.89, 0.93, 27.39], [-1.97, 2.86, 27.44], [-2.25, 3.69, 27.84], [-2.3, 0.7, 27.32], [-6.15, -3.02, 27.24], [-6.87, 0.91, 27.38], [-6.49, 0.7, 26.5], [-1.88, 0.93, 26.49], [-4.2, 1.17, 25.72], [-3.52, 1.79, 25.43]], "relaxed_positions_A": [[-2.38, 3.88, 6.62], [-1.47, -0.33, 6.61], [-6.41, -2.88, 6.63], [-8.52, -1.22, 6.68], [-2.19, -1.2, 7.99], [-7.07, -1.56, 7.71], [-4.64, -2.64, 8.73], [-3.1, 0.2, 8.89], [-5.55, 1.36, 8.61], [-2.97, 2.54, 9.09], [-2.32, 1.34, 9.01], [-7.57, 0.16, 8.95], [-0.96, 1.27, 9.04], [-5.32, -1.42, 8.74], [-4.68, -0.03, 10.04], [-9.15, 0.02, 10.14], [-6.91, -1.32, 11.28], [-1.63, -0.14, 11.28], [-8.28, -1.32, 11.3], [-3.96, 1.45, 11.25], [-2.32, -1.34, 11.26], [-6.22, -0.13, 11.24], [-3.71, -1.36, 11.18], [-6.21, -2.51, 11.27], [-2.31, 1.33, 12.42], [-4.61, -2.66, 12.42], [-4.61, 0.0, 13.62], [-3.0, 2.8, 13.62], [-3.24, 0.0, 13.62], [-7.61, -2.8, 13.62], [-6.92, -4.0, 13.62], [-5.3, -1.19, 13.62], [-7.85, 0.0, 13.62], [-5.3, 1.19, 13.62], [-2.31, -1.33, 14.82], [-6.92, -1.33, 14.82], [-4.61, -2.66, 16.02], [-1.62, 2.53, 16.02], [-5.99, -2.66, 16.02], [-1.62, 0.14, 16.02], [-2.31, 1.33, 16.02], [-3.92, -1.47, 16.02], [-3.69, 1.33, 16.02], [-6.23, 0.14, 16.02], [-6.92, -4.0, 17.22], [-4.61, 0.0, 17.22], [-2.31, -1.33, 18.42], [-7.61, -2.53, 18.42], [-3.24, 2.66, 18.42], [-7.61, -0.14, 18.42], [-6.92, -1.33, 18.42], [-5.3, 1.47, 18.42], [-5.54, -1.33, 18.42], [-3.0, -0.14, 18.42], [-2.31, 1.33, 19.61], [-4.61, -2.66, 19.61], [-4.61, 0.01, 20.83], [-6.24, -2.81, 20.78], [-5.98, 0.01, 20.81], [-1.63, 2.8, 20.8], [-0.01, -0.0, 20.8], [-3.91, 1.19, 20.86], [-1.39, -0.01, 20.81], [-3.92, -1.19, 20.83], [-6.92, -1.35, 21.98], [-2.3, -1.29, 22.05], [-2.31, 1.31, 23.29], [-7.58, 0.16, 23.12], [-0.94, 1.31, 23.18], [-5.32, -1.46, 23.17], [-4.62, -2.62, 23.16], [-2.99, 0.12, 23.41], [-5.56, 1.4, 23.24], [-3.02, 2.5, 23.26], [-9.08, -0.01, 24.31], [-4.75, 0.11, 24.43], [-6.18, -0.48, 25.45], [-6.59, -2.78, 25.77], [-7.08, -1.5, 25.56], [-8.43, -1.35, 25.44], [-3.13, 0.29, 45.44], [-2.47, -0.21, 44.97], [-5.75, 1.44, 44.66], [-1.39, 0.7, 44.45], [-0.67, 1.12, 43.84], [-7.27, -1.46, 43.47], [-5.8, 1.66, 43.73], [-5.84, -0.94, 43.59], [-5.14, -1.6, 43.73], [-2.8, -0.83, 43.56], [-5.31, 0.39, 42.83], [-3.44, 2.0, 42.84], [-3.76, 2.9, 42.68], [-3.72, 0.19, 42.65], [-0.4, 0.11, 42.62], [-8.15, -0.56, 42.54], [-7.52, -0.04, 42.0], [-3.52, 0.18, 41.7], [-1.15, 1.77, 41.41], [-5.97, 0.55, 41.34], [-0.59, 1.0, 41.23], [-6.39, 1.39, 41.09], [-3.84, 2.72, 40.89], [-6.1, -2.05, 40.64], [-5.38, -1.71, 40.08], [-5.32, -0.11, 39.99], [-3.74, 2.87, 39.93], [-3.75, 0.26, 39.84], [-3.13, -0.47, 39.71], [-0.77, 0.37, 39.73], [-3.26, 1.59, 39.07], [-8.37, -0.82, 39.06], [-8.61, 0.12, 38.95], [-1.65, 1.41, 38.86], [-5.21, -2.72, 38.79], [-6.08, 0.54, 38.69], [-5.43, 1.04, 38.16], [-1.49, 1.41, 37.89], [-5.89, -0.99, 37.72], [-3.93, 1.73, 37.58], [-5.48, -1.83, 37.46], [-4.31, 2.58, 37.31], [-8.73, -0.11, 37.14], [-4.07, -0.96, 36.9], [-3.38, -0.56, 36.32], [-3.32, 1.04, 36.23], [-8.66, 0.03, 36.17], [-1.76, 1.42, 36.08], [-1.14, 0.68, 35.95], [-5.69, -2.47, 35.97], [-8.18, -1.26, 35.31], [-6.37, 0.33, 35.3], [-6.61, 1.27, 35.19], [-6.57, -1.43, 35.1], [-3.21, -1.57, 35.03], [-4.08, 1.69, 34.93], [-3.43, 2.2, 34.4], [-6.41, -1.43, 34.13], [-3.89, 0.16, 33.96], [-1.93, 2.88, 33.82], [-3.48, -0.68, 33.7], [-2.32, 3.74, 33.55], [-6.74, 1.04, 33.38], [-2.07, 0.2, 33.14], [-1.38, 0.6, 32.56], [-1.32, 2.2, 32.47], [-6.66, 1.18, 32.41], [-6.68, -1.43, 32.32], [-6.06, -2.16, 32.19], [-3.69, -1.32, 32.21], [-6.19, -0.1, 31.55], [-4.38, 1.48, 31.54], [-4.62, 2.42, 31.43], [-4.58, -0.28, 31.34], [-1.21, -0.41, 31.27], [-2.09, 2.84, 31.17], [-8.38, -0.69, 30.59], [-4.35, -0.29, 30.4], [-2.03, 1.23, 30.15], [-6.79, 0.16, 30.05], [-1.49, 0.45, 29.95], [-7.22, 1.02, 29.98], [-4.68, 2.03, 29.41], [-7.33, -2.16, 28.97], [-6.74, -1.8, 28.3], [-6.26, -0.27, 28.55], [-4.36, 2.23, 28.52], [-4.65, -0.28, 28.33], [-4.31, -1.16, 28.09], [-1.49, -0.25, 28.49], [-3.92, 0.96, 27.64], [-1.96, 2.8, 27.77], [-2.3, 3.68, 27.96], [-2.33, 0.74, 27.53], [-6.16, -3.04, 27.44], [-6.89, 0.87, 27.57], [-6.48, 0.73, 26.7], [-1.91, 0.95, 26.7], [-4.23, 1.22, 25.93], [-3.54, 1.86, 25.69]], "largest_force_eV_per_A": 0.09}, "notes_on_the_results": {"warnings": ["Alone, the slab of FeBO₃ has states deep in its gap, as a face that isn't fully reconstructed does. Its bare levels, the dipole and the work may therefore be far from a real surface's, and so may the line-up where the crystals hardly bond.", "Alone, the slab of BeO₂H₂ carries a field, by which its bare levels were moved 0.12 eV.", "BeO₂H₂'s bare levels, and so the dipole, are those of its partly filled plane, and may be far from a real surface's. So may the line-up, where the crystals hardly bond.", "The joined cell has rearranged, moving an atom of H in BeO₂H₂ by 1.7 Å, and another search could end elsewhere."]}, "run_times": ["structure search with the learned potential PET-MAD and D3 (180 atoms): 760 s on 16 vCPUs (AMD EPYC).", "r²SCAN+rVV10 potentials and edges of a bulk crystal in our DFT code, 2 runs (10 to 20 atoms): 7 to 12 s each on 16 vCPUs (AMD EPYC).", "HSE06 band edges of a bulk crystal in our DFT code, 2 runs (10 to 20 atoms): 13 to 19 s each on 16 vCPUs (AMD EPYC, Intel Xeon).", "r²SCAN+rVV10 relaxation of a slab in our DFT code, 4 runs (80 to 180 atoms): 40 to 3,893 s each on 16 vCPUs (AMD EPYC, Intel Xeon).", "r²SCAN+rVV10 single point of a slab in our DFT code, 3 runs (80 to 180 atoms): 35 to 1,123 s each on 16 vCPUs (AMD EPYC, Intel Xeon)."]}